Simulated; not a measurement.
{"property": "how strain changes a point defect's energies", "host": "zircon-type HfSiO4", "formula": "HfSiO4", "defect": "a vacancy of O paired with a vacancy of O", "symbol": "v_O–v_O", "method": "Plane-wave PAW DFT, in a supercell of 180 sites with one k-point away from Γ, Gaussian smearing of 0.01 eV and no symmetry, at 0 K and without vibrations, dispersion or spin–orbit coupling. Each charge starts from its own lowest site, structure and spin, which a search of many sites, rebonded shapes and random moves had found in r²SCAN and HSE06, without strain and with an older build. HSE06 relaxed the atoms to 0.005 eV/Å without strain, and to 0.01 at each strain of the series. DD-r²SCAN and r²SCAN each moved the atoms again, without strain. Each method has its own lattice and elastic constants, and its cutoff's middle is 510 eV in HSE06, 570 eV in DD-r²SCAN and 570 eV in r²SCAN. DD-r²SCAN is a dielectric-dependent global hybrid on r²SCAN, whose 26.9% of exact exchange is the inverse of r²SCAN's optical permittivity. Each relaxed cell was searched for lower electronic states, with an open shell's net spin held. A strained one starts from the unstrained structure and magnetic order, so another form may come lower under strain. Dipoles come from the stress less the perfect supercell's, averaged over the defect's own symmetry. Charged formation energies have Kumagai and Oba's correction, with r²SCAN's static permittivity and its slope in the strain. Their dipoles take the band edge's own slope, in place of the program's estimated offset.", "known_error": "Against measurements, and as a share of their mean size, HSE06 missed the volumes of 12 dopants in Si, Ge, GaAs and diamond by 20% on average, the pressure shifts of 16 levels in Si, Ge, GaAs and InP by 19%, and the traceless dipoles of 6 defects in Si and diamond by 26%, with every clear sign right. Most of those levels' shifts are largely the band's own. No other host was checked, and so no oxide or nitride.", "definitions": "Strain and stress are positive in tension. The conventional cell's a lies along x and its b in the plane of x and y, and tensors are listed as xx, yy, zz, yz, xz and xy. The elastic dipole is minus the formation energy's slope in the strain, with the atoms' chemical potentials fixed. The relaxation volume is that energy's slope in the pressure, where 1 Å³ is 6.24 meV/GPa. It's the crystal's change of volume at a fixed number of sites. An atom's listed neighbours are only its nearest, and may leave out bonds that are over about a tenth longer. So these volumes and the series leave out the new site that a vacancy's atom may take elsewhere, which its formation volume and enthalpy would include. A charged defect's values depend on where its electrons go, and have the Fermi level tied to the valence band's top unless they name the conduction band. Where a strain splits either edge, dipoles and slopes take its mean, while the series takes the highest valence state and the lowest conduction one. Under biaxial strain the crystal is a film on the named plane with a free face, and under uniaxial stress a bar along the named direction with free sides, both by linear elasticity. Slopes are for the printed orientation under each equivalent plane or direction. The series takes at each sign the one that lowers the energy most, as if the defect could turn. Each charge is oriented and turned by itself, so the difference of two charges' printed slopes needn't be a level's. The values hold only for the printed form and its copies under the host's symmetry. Any form on an unlike site or along an unlike bond wasn't strained, though it can lie close in energy and have slopes of the other sign.", "notes": ["By the search it can also take the charge -4, -3, -2 and 0, at which it wasn't strained.", "All the methods share a supercell and k-point that needn't have the host's symmetry. Where an unpaired electron has nearly equal orbitals to choose from, that can pick one or turn the dipole.", "In HSE06 the correction for the charge's images gives +4 Å³ of the relaxation volume of the charge +4, which is less sure for that."], "host_crystal": {"space_group": "I4_1/amd", "a_b_c_Å": {"HSE06": [6.591, 6.591, 5.958], "DD-r²SCAN": [6.552, 6.552, 5.937], "r²SCAN": [6.581, 6.581, 5.971]}, "volume_per_atom_Å3": {"HSE06": 10.78, "DD-r²SCAN": 10.62, "r²SCAN": 10.78}, "bulk_modulus_GPa": {"HSE06": 231, "DD-r²SCAN": 248, "r²SCAN": 235}, "elastic_constants_in_HSE06_GPa": {"C11": 438, "C12": 66, "C13": 155, "C33": 507, "C44": 116, "C66": 53}, "band_gap_eV": {"HSE06": 7.24, "DD-r²SCAN": 8.67, "r²SCAN": 5.99}, "gap_under_pressure_meV_per_GPa": {"HSE06": 24.6, "DD-r²SCAN": 24.3, "r²SCAN": 24.8}, "dipole_to_add_per_unit_charge_for_the_conduction_band_in_HSE06_eV": [5.8, 5.8, 5.3, 0.0, 0.0, 0.0]}, "states": [{"charge": 4, "net_spin_μB": 0, "structure_in_HSE06": {"point_group_within_0.1_Å": "2", "in_words": "One Si lies between the sites, with 4 O at 1.59 to 1.69 Å. A site of Si, which in the perfect crystal has 4 neighbours at a mean 1.62 Å, is empty, with 2 O at 1.65 to 1.66 Å from its middle. A site of O, which in the perfect crystal has 3 neighbours at a mean 2.00 Å, is empty, with 2 Hf at 2.31 to 2.42 Å from its middle. A site of O, which in the perfect crystal has 3 neighbours at a mean 2.00 Å, is empty, with 2 Hf at 2.31 to 2.43 Å from its middle. The host's other largest moves are O by 0.46 Å and O by 0.45 Å.", "nearest_atoms_Å": ["Si -1.24 -1.23 0.00", "O -1.19 -0.14 -1.15", "O -0.14 -1.17 1.15", "O -2.85 -1.18 0.49", "O -1.18 -2.84 -0.49", "Hf 3.49 0.00 -1.48", "Hf 0.00 3.50 1.48", "Hf -0.10 0.01 -3.11", "Hf 0.01 -0.08 3.12"]}, "Bader_charges_and_volumes_in_HSE06": "Si +3.29 e and 2.8 Å³; the perfect host's Hf +2.85 e and 9.4 Å³; the perfect host's O -1.54 e and 13.1 Å³; the perfect host's Si +3.30 e and 2.8 Å³", "elastic_dipole_eV": {"HSE06": [7.9, 7.9, 7.4, -4.9, 4.9, -1.6], "DD-r²SCAN": [8.1, 8.1, 7.0, -5.2, 5.2, -1.7], "r²SCAN": [7.6, 7.6, 6.7, -4.9, 4.9, -1.7]}, "relaxation_volume_Å3": {"HSE06": 5.4, "DD-r²SCAN": 5.1, "r²SCAN": 5.1}, "relaxation_volume_with_the_Fermi_level_at_the_conduction_band_Å3": {"HSE06": 21.2, "DD-r²SCAN": 20.6, "r²SCAN": 21.0}, "slopes_of_the_formation_energy": {"meV_per_%_of_biaxial_strain": {"(0 0 1)": {"HSE06": -113, "DD-r²SCAN": -120, "r²SCAN": -111}}, "meV_per_%_of_strain_under_uniaxial_stress": {"[1 0 0], [0 1 0]": {"HSE06": -54, "DD-r²SCAN": -57, "r²SCAN": -53}}}}, {"charge": 2, "net_spin_μB": 0, "structure_in_HSE06": {"point_group_within_0.1_Å": "mm2", "in_words": "A site of O, which in the perfect crystal has 3 neighbours at a mean 2.00 Å, is empty, with 1 Si at 1.62 Å and 2 Hf at 2.33 to 2.39 Å from its middle. A second has the same distances.", "nearest_atoms_Å": ["Si 0.00 0.00 -1.07", "Hf 0.00 3.50 0.41", "Hf 0.00 -3.50 0.41", "Hf 0.00 0.00 2.06"]}, "elastic_dipole_eV": {"HSE06": [-4.7, 7.8, -4.8, 0.0, 0.0, 0.0], "DD-r²SCAN": [-4.6, 8.1, -5.1, 0.0, 0.0, 0.0], "r²SCAN": [-4.4, 7.0, -5.3, 0.0, 0.0, 0.0]}, "relaxation_volume_Å3": {"HSE06": 0.1, "DD-r²SCAN": 0.1, "r²SCAN": -0.1}, "relaxation_volume_with_the_Fermi_level_at_the_conduction_band_Å3": {"HSE06": 8.0, "DD-r²SCAN": 7.9, "r²SCAN": 7.8}, "slopes_of_the_formation_energy": {"meV_per_%_of_biaxial_strain": {"(0 0 1)": {"HSE06": -60, "DD-r²SCAN": -65, "r²SCAN": -59}}, "meV_per_%_of_strain_under_uniaxial_stress": {"[1 0 0]": {"HSE06": 37, "DD-r²SCAN": 36, "r²SCAN": 31}, "[0 1 0]": {"HSE06": -95, "DD-r²SCAN": -98, "r²SCAN": -88}}}}, {"charge": 1, "net_spin_μB": 1, "structure_in_HSE06": {"point_group_within_0.04_Å": "mm2", "in_words": "A site of O, which in the perfect crystal has 3 neighbours at a mean 2.00 Å, is empty, with 1 Si at 1.55 Å and 2 Hf at 2.23 to 2.30 Å from its middle. A second has the same distances. The largest moments, in μB, are 0.34 on Si, 0.15 on Hf, 0.12 on Hf and 0.12 on Hf.", "nearest_atoms_Å": ["Si 0.00 0.00 -0.96", "Hf 0.00 3.41 0.41", "Hf 0.00 -3.41 0.41", "Hf 0.00 0.00 1.96"]}, "elastic_dipole_eV": {"HSE06": [-5.8, 0.5, -10.3, 0.0, 0.0, 0.0], "DD-r²SCAN": [-5.8, 0.2, -10.7, 0.0, 0.0, 0.0], "r²SCAN": [-5.4, -0.1, -10.4, 0.0, 0.0, 0.0]}, "relaxation_volume_Å3": {"HSE06": -3.0, "DD-r²SCAN": -3.0, "r²SCAN": -3.1}, "relaxation_volume_with_the_Fermi_level_at_the_conduction_band_Å3": {"HSE06": 1.0, "DD-r²SCAN": 0.9, "r²SCAN": 0.9}, "slopes_of_the_formation_energy": {"meV_per_%_of_biaxial_strain": {"(0 0 1)": {"HSE06": -9, "DD-r²SCAN": -10, "r²SCAN": -10}}, "meV_per_%_of_strain_under_uniaxial_stress": {"[1 0 0]": {"HSE06": 29, "DD-r²SCAN": 27, "r²SCAN": 24}, "[0 1 0]": {"HSE06": -38, "DD-r²SCAN": -36, "r²SCAN": -33}}}}], "levels": [{"transition": "(+4/+2)", "notes": ["These charges' lowest forms are different centres, on unlike sites, along unlike axes or with their parts exchanged. So this level and its shifts hold only if the defect can move from one to the other."], "above_the_valence_band_eV": {"HSE06": 3.35, "DD-r²SCAN": 4.08, "r²SCAN": 2.41}, "growth_of_its_distance_from_the_valence_band_meV_per_GPa": {"HSE06": -16, "DD-r²SCAN": -16, "r²SCAN": -16}, "growth_of_its_distance_from_the_conduction_band_meV_per_GPa": {"HSE06": 41, "DD-r²SCAN": 40, "r²SCAN": 41}}, {"transition": "(+2/+1)", "above_the_valence_band_eV": {"HSE06": 3.4, "DD-r²SCAN": 4.07, "r²SCAN": 2.5}, "growth_of_its_distance_from_the_valence_band_meV_per_GPa": {"HSE06": -19, "DD-r²SCAN": -19, "r²SCAN": -18}, "growth_of_its_distance_from_the_conduction_band_meV_per_GPa": {"HSE06": 44, "DD-r²SCAN": 43, "r²SCAN": 43}}], "agreement_of_the_methods": "Each of the defect's volumes and slopes has 3 methods. Of the 17 that aren't close to zero, they agree on every sign, and their range is a median 6% of the largest size. They agree on the order of the charges' volumes.", "series_in_HSE06": {"hydrostatic_pressure": {"volume_change_%": [-1.5, 0.0, 1.5], "pressure_GPa": [3.61, 0.0, -3.33], "band_gap_eV": [7.323, 7.238, 7.152], "charge_+4": {"change_in_formation_energy_meV": [115, 0, -128], "the_same_at_the_conduction_band_meV": [454, 0, -474], "mean_distance_from_an_empty_site_of_O_to_its_neighbours_less_any_that_has_left_its_site_Å": [2.347, 2.368, 2.389]}, "charge_+2": {"change_in_formation_energy_meV": [-2, 0, -11], "the_same_at_the_conduction_band_meV": [167, 0, -184], "mean_distance_from_an_empty_site_of_O_to_its_neighbours_Å": [2.092, 2.112, 2.132]}, "charge_+1": {"change_in_formation_energy_meV": [-72, 0, 56], "the_same_at_the_conduction_band_meV": [13, 0, -30], "mean_distance_from_an_empty_site_of_O_to_its_neighbours_Å": [2.01, 2.028, 2.046]}, "(+4/+2)_between_different_centres_above_the_valence_band_eV": [3.287, 3.346, 3.405], "(+2/+1)_above_the_valence_band_eV": [3.326, 3.396, 3.463]}, "biaxial_strain_on_(0 0 1)": {"strain_%": [-2.0, -1.0, 0.0, 1.0, 2.0], "stress_GPa": [-9.11, -4.33, 0.0, 3.88, 7.31], "volume_change_per_unit_strain": 1.39, "band_gap_eV": [7.374, 7.32, 7.238, 7.15, 7.062], "rise_of_the_valence_top_beyond_its_mean_slope_meV": [-2, 1, 0, 5, 11], "charge_+4": {"change_in_formation_energy_meV": [169, 111, 0, -114, -242], "the_same_at_the_conduction_band_meV": [711, 437, 0, -467, -948], "mean_distance_from_an_empty_site_of_O_to_its_neighbours_less_any_that_has_left_its_site_Å": [2.335, 2.351, 2.368, 2.384, 2.399]}, "charge_+2": {"change_in_formation_energy_meV": [72, 54, 0, -63, -140], "the_same_at_the_conduction_band_meV": [343, 217, 0, -240, -492], "mean_distance_from_an_empty_site_of_O_to_its_neighbours_Å": [2.09, 2.101, 2.112, 2.122, 2.132]}, "charge_+1": {"change_in_formation_energy_meV": [-36, 0, 0, -18, -55], "the_same_at_the_conduction_band_meV": [100, 81, 0, -106, -231], "mean_distance_from_an_empty_site_of_O_to_its_neighbours_Å": [2.001, 2.015, 2.028, 2.04, 2.053]}, "(+4/+2)_between_different_centres_above_the_valence_band_eV": [3.297, 3.318, 3.346, 3.371, 3.397], "(+2/+1)_above_the_valence_band_eV": [3.289, 3.342, 3.396, 3.441, 3.48], "notes": ["At -2%, the two levels of the charge +2 are in reverse order, so these forms give it no stable range there, though another of its centres might."]}, "uniaxial_stress_along_[1 0 0]_unless_another_is_named": {"strain_%": [-1.0, 0.0, 1.0], "stress_GPa": [-4.05, 0.0, 3.74], "volume_change_per_unit_strain": 0.66, "band_gap_eV": [7.277, 7.238, 7.197], "charge_+4": {"change_in_formation_energy_meV": [52, 0, -69], "the_same_at_the_conduction_band_meV": [207, 0, -235], "mean_distance_from_an_empty_site_of_O_to_its_neighbours_less_any_that_has_left_its_site_Å": [2.36, 2.368, 2.376]}, "charge_+2": {"direction": ["[1 0 0]", null, "[0 1 0]"], "change_in_formation_energy_meV": [-39, 0, -101], "the_same_at_the_conduction_band_meV": [38, 0, -184], "mean_distance_from_an_empty_site_of_O_to_its_neighbours_Å": [2.118, 2.112, 2.128]}, "charge_+1": {"direction": ["[1 0 0]", null, "[0 1 0]"], "change_in_formation_energy_meV": [-30, 0, -46], "the_same_at_the_conduction_band_meV": [8, 0, -88], "mean_distance_from_an_empty_site_of_O_to_its_neighbours_Å": [2.032, 2.028, 2.045]}, "(+4/+2)_between_different_centres_above_the_valence_band_eV": [3.3, 3.346, 3.33], "(+2/+1)_above_the_valence_band_eV": [3.405, 3.396, 3.45]}}, "run_times": ["HSE06 relaxation and search for lower states of the perfect supercell, in the DFT code (180 atoms): 38 s on one H200.", "HSE06 relaxation and search for lower states, in the DFT code, 3 runs (178 atoms): 38 to 39 s each on one H200.", "HSE06 relaxations and searches for lower states under strain of the perfect supercell, in the DFT code, 4 runs (180 atoms): 69 to 143 s each on one H200.", "HSE06 relaxations and searches for lower states under strain, in the DFT code, 3 runs (178 atoms): 247 to 249 s each on one H200.", "DD-r²SCAN relaxation and search for lower states of the perfect supercell, in the DFT code (180 atoms): 55 s on one H200.", "DD-r²SCAN relaxation and search for lower states, in the DFT code, 3 runs (178 atoms): 56 to 66 s each on one H200.", "r²SCAN relaxation and search for lower states of the perfect supercell, in the DFT code (180 atoms): 201 s on 16 vCPUs (AMD EPYC).", "r²SCAN relaxation and search for lower states, in the DFT code, 3 runs (178 atoms): 188 to 289 s each on 16 vCPUs (AMD EPYC, Intel Xeon)."]}